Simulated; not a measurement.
{"formula": "Ca2NbO3N", "space_group": "Cmc2_1", "property": "Bader charges", "method": {"name": "r²SCAN, with Bader's analysis of the density", "program": "our DFT code", "known_error": "In our tests on over 100 crystals, our DFT code's and VASP's mean charges of an element differed by 0.01 e in the median, and by about 0.3 e at most, in perchlorates, where our DFT code's match a calculation with all the electrons."}, "notes": ["A Bader charge is not an oxidation state: in a salt it's usually smaller, and in an alloy it also counts how the atoms share the space.", "Our own script averages the atoms' charges, and gives any maximum of the density on a bond between two like atoms of a non-metal or metalloid to those atoms.", "The remaining notes are on the crystal's structure and ground state.", "In a wide-gap oxide of Ti, V, Nb, Ta, Mo or W, the gap in r²SCAN is typically 0 to 15% below the measured edge of absorption, by our tests."], "values": {"mean_charges_e": {"Ca": 1.57, "Nb": 2.61, "O": -1.38, "N": -1.6}, "mean_basin_volumes_Å3": {"Ca": 12.3, "Nb": 10.2, "O": 15.7, "N": 17.0}}, "structure": {"cell": {"a": 11.104, "b": 6.1, "c": 5.836}, "sites": [["Ca", "8b", 0.148, 0.155, 0], ["Nb", "4a", 0, 0.3088, 0.4592], ["O", "4a", 0, 0.08, 0.7026], ["O", "8b", 0.1695, 0.2167, 0.398], ["N", "4a", 0, 0.4299, 0.1207]], "relaxed_in": "r²SCAN", "starting_structure": "a guess, made by putting other elements into another crystal's structure, and relaxing or resizing it with learned potentials"}, "ground_state": {"method": "r²SCAN", "program": "our DFT code", "energy_above_hull_meV_per_atom": 2, "magnetic_order": "none"}, "run_times": {"this_property": ["Our DFT code, r²SCAN single point with Bader charges (14 atoms, 200 k-points): 23 s on 4 vCPUs (AMD EPYC)."]}}